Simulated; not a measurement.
{"property": "segregation of a dopant, solute or vacancy to a planar fault", "host": "AlAs", "host_structure": "zinc-blende", "fault": "antiphase boundary on (1 1 0)", "guest": "Sn on a site of Al, at a charge of +1", "series": ["Guests on sites of Al at the antiphase boundary on (1 1 0) in zinc-blende AlAs"], "definition": "A segregation energy is that of the cell with the guest at a site, less that with it at the reference, 9.1 Å from the fault's middle. A negative one means that the fault binds the guest. The two elements change places across the boundary, so that as built like atoms bond, as many of each. As the clean fault relaxed, its two sides moved 0.4 Å sideways from the ideal structure's. The cell has a uniform background of opposite charge, and no free carriers. The record is for this charge alone, which needn't be the stable one.", "method": "r²SCAN, with plane waves and PAW, in a fixed periodic cell of 216 sites, in which the faults lie 18 Å apart and the guest 11.4 Å from its images. The learned potential PET-MAD, which knows no charge, relaxed 20 starts, with the guest or its neighbours pushed off each site. r²SCAN relaxed every atom, from each ideal site, shaken and without symmetry. The plane waves faded out smoothly about a cutoff of 390 eV, with Gaussian smearing of 0.01 eV, and energies are taken to zero width. The k-mesh was 2×2×1, shifted off Γ. The DFT code's search for lower electronic states ran on each final structure, and included magnetic ones. HSE06 and PBEsol repeated the main sites as single points on r²SCAN's structures, at 300 and 300 eV. The structures were scaled by 0.999 for PBEsol, which brings the pure host to that functional's own volume. There is no spin–orbit coupling, and no vibration or temperature. Neighbours are listed out to 3.00 Å, or to 1.22 times the nearest one's distance if that is more.", "known_errors": "No segregation energy has been checked against a measurement. Wider or longer cells moved ten guests' energies by 0.003 eV (3%) on average, and at most by 0.019. A search with about three times the starts, and harder shakes, changed one of 32 cases drawn at random by over 0.01 eV: an interstitial H, by 0.08. None of those guests had a lone pair.", "segregation_energy_on_the_site_nearest_the_fault's_middle_eV": {"r2SCAN": -0.764, "HSE06": -0.715, "PBEsol": -0.671}, "agreement": "The methods agree on the sign. They span 0.093, or 13% of their mean size.", "sites": [{"height_ang": -0.99, "segregation_energy_eV": {"r2SCAN": -0.764, "HSE06": -0.715, "PBEsol": -0.671}, "r2SCAN": {"without_the_guest": {"neighbours_ang": "1 As at 2.462, 2 As at 2.484, 1 Al at 2.539"}, "neighbours_ang": "1 As at 2.604, 2 As at 2.631, 1 Al at 2.671", "move_off_the_site_ang": 0.08, "gap_on_a_mesh_that_misses_the_band_edges_eV": 1.2}}, {"height_ang": -3.05, "segregation_energy_eV": {"r2SCAN": -0.043, "HSE06": -0.028, "PBEsol": -0.04}, "r2SCAN": {"without_the_guest": {"neighbours_ang": "2 As at 2.451, 1 As at 2.470, 1 As at 2.492"}, "neighbours_ang": "2 As at 2.603, 1 As at 2.614, 1 As at 2.639", "move_off_the_site_ang": 0.02, "gap_on_a_mesh_that_misses_the_band_edges_eV": 1.08}}, {"height_ang": -5.09, "segregation_energy_eV": {"r2SCAN": -0.013}, "r2SCAN": {"without_the_guest": {"neighbours_ang": "1 As at 2.444, 3 As at 2.457"}, "neighbours_ang": "2 As at 2.596, 2 As at 2.604", "move_off_the_site_ang": 0.01, "gap_on_a_mesh_that_misses_the_band_edges_eV": 1.29}}, {"height_ang": -7.07, "segregation_energy_eV": {"r2SCAN": -0.008}, "r2SCAN": {"without_the_guest": {"neighbours_ang": "2 As at 2.458, 2 As at 2.467"}, "neighbours_ang": "2 As at 2.603, 2 As at 2.611", "move_off_the_site_ang": 0.0, "gap_on_a_mesh_that_misses_the_band_edges_eV": 1.3}}, {"height_ang": 9.09, "role": "the reference", "stands_at_eV": 0.0, "r2SCAN": {"without_the_guest": {"neighbours_ang": "2 As at 2.453, 2 As at 2.460"}, "neighbours_ang": "2 As at 2.598, 2 As at 2.604", "move_off_the_site_ang": 0.01, "gap_on_a_mesh_that_misses_the_band_edges_eV": 1.43}}], "clean_fault_r2SCAN": {"energy_mJ_per_m2": 978, "expansion_along_the_normal_ang": 0.1, "volume_for_each_site_ang3": 23.02}, "perfect_crystal_r2SCAN": {"space_group": "F-43m (216)", "unstrained_cell_to_which_the_indices_refer": {"a_ang": 5.679, "b_ang": 5.679, "c_ang": 5.679, "alpha": 90.0, "beta": 90.0, "gamma": 90.0}, "bulk_modulus_at_fixed_shape_and_sites_GPa": 76, "unstrained_gap_eV": 1.81}, "structures_r2SCAN": {"about": "The atoms are those nearest the guest, in Å from it, with z along the fault's normal.", "cell_ang": [[0.0, 11.358, 0.0], [-12.047, 0.0, 0.0], [0.0, 0.0, 36.341]], "at_a_height_of_-0.99_ang": ["Sn 0.000 0.000 0.000", "As 0.001 -1.300 -2.257", "As 2.097 1.583 -0.138", "As -2.096 1.583 -0.138", "Al 0.000 -1.655 2.096", "As -2.014 2.709 2.046", "As 2.015 2.709 2.046", "Al 2.047 -2.664 -2.132", "Al -2.046 -2.664 -2.132", "Al 4.052 0.035 -0.053", "Al -4.051 0.035 -0.053", "As 0.000 -0.226 4.059", "As 2.041 -3.014 2.019", "As -2.041 -3.015 2.019", "Al 0.000 0.214 -4.197", "Al 2.007 3.076 -2.155", "Al -2.007 3.076 -2.155"], "at_the_reference": ["Sn 0.000 0.000 0.000", "As 0.000 1.493 -2.127", "As 0.000 1.493 2.127", "As 2.120 -1.512 0.000", "As -2.120 -1.512 0.000", "Al 4.057 0.025 0.000", "Al -4.057 0.025 0.000", "Al 0.000 -0.037 -4.068", "Al 0.000 -0.037 4.068", "Al 2.052 2.871 -2.033", "Al 2.051 2.871 2.034", "Al -2.051 2.871 -2.033", "Al -2.051 2.871 2.034", "Al 2.016 -2.880 -2.069", "Al 2.016 -2.880 2.069", "Al -2.016 -2.880 -2.069", "Al -2.016 -2.880 2.069"]}, "run_times": ["r²SCAN relaxation of the perfect crystal, in the DFT code (2 atoms): 7 s on 8 vCPUs (AMD EPYC).", "a search of a boundary's structures on the learned potential PET-MAD (36 atoms): 32 s on 16 vCPUs (AMD EPYC).", "r²SCAN relaxation of a fault, with single points of it and of the perfect crystal, in the DFT code (36 atoms): 266 s on 16 vCPUs (AMD EPYC).", "a search of a guest's sites and forms on the learned potential PET-MAD (216 atoms): 92 s on 16 vCPUs (Intel Xeon).", "r²SCAN runs of the wide cell without a guest, in the DFT code, 2 runs (216 atoms): 44 to 139 s each on 16 vCPUs (AMD EPYC, AMD EPYC 9755).", "r²SCAN relaxation and single point of a guest at one site, in the DFT code, 5 runs (216 atoms): 290 to 485 s each on 16 vCPUs (AMD EPYC, Intel Xeon).", "HSE06 single points on r²SCAN's structures, in the DFT code (216 atoms): 1,283 s on 32 vCPUs (AMD EPYC).", "PBEsol search for the perfect crystal's volume, in the DFT code (2 atoms): 4 s on 8 vCPUs (AMD EPYC).", "PBEsol single points on r²SCAN's structures, in the DFT code, 3 runs (216 atoms): 262 to 278 s each on 16 vCPUs (AMD EPYC 9755, Intel Xeon 6975P-C)."]}